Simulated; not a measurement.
{"formula": "TiNi6Al6", "space_group": "Immm", "property": "magnetic ground state among collinear orders", "method": {"name": "r²SCAN", "program": "dft", "known_error": "On metals with no moment on V to Ni or in an f shell in our tests, it told rightly whether a magnet has a net moment or is an antiferromagnet in 4 of 7, gave moments to 7 of 18 that have no magnetic order, and made weak magnets' moments several times too large. Its competing phases and elements may have used any of our builds. Put on one zero, their energies agreed within 0.13 meV per atom in nine of ten, but about one magnetic run in fifty ended in another state."}, "notes": ["The moments are spins alone, and a site's is that within a sphere whose radius is about 0.4 of its atom's shortest bond.", "A label such as Ni1 counts that element's sites, in the structure's order.", "The polarisation is averaged over about 0.1 eV.", "Moments that are too large can reverse the polarisation's sign, as they do in iron.", "In our tests r²SCAN made most magnetic metals' net moments too large, a few by over half. A weak moment can be several times too large, and even a large one may not be real."], "caution": "Some of these results are doubtful; see the notes after them.", "structure": {"cell": {"a": 4.844, "b": 8.101, "c": 8.411}, "sites": [["Ti", "2a", 0, 0, 0], ["Ni", "4h", 0, 0.2622, 0.5], ["Ni", "8k", 0.25, 0.25, 0.25], ["Al", "4g", 0, 0.33, 0], ["Al", "4i", 0, 0, 0.3411], ["Al", "4j", 0.5, 0, 0.1787]], "relaxed_in": "r²SCAN", "starting_structure": "a guess, made by putting other elements into a structure that a learned potential had relaxed, and scaling its cell"}, "values": {"magnetic_order": "ferromagnetic", "kind_of_order_is_decided_in_this_method": true, "net_moment_μB_per_formula_unit": 1.61, "magnetisation_T": 0.11, "site_moments_μB": {"Ti": 0.66, "Ni1": 0.19, "Ni2": 0.15}, "spin_polarisation_at_fermi_level_percent": 25, "list_of_orders": [{"order": "parallel spins", "energy_meV_per_magnetic_atom": 0}, {"order": "spins opposed in all of the Ti–Ti pairs at 4.84 Å and half at 6.32 Å", "energy_meV_per_magnetic_atom": 11.2}, {"order": "spins opposed in none of the Ti–Ti pairs at 4.84 Å and 1/4 at 6.32 Å", "energy_meV_per_magnetic_atom": 14.6}, {"order": "spins opposed in none of the Ti–Ti pairs at 4.84 Å and all at 6.32 Å", "energy_meV_per_magnetic_atom": 21}]}, "ground_state": {"method": "r²SCAN", "program": "dft", "energy_above_hull_meV_per_atom": 95}, "notes_on_the_results": {"notes": ["By their coarse meshes of k-points, the list's energies can be several meV off.", "This is the lowest state found from six collinear starts. The list's distances and energies, per Ti, are from rougher runs with fewer k-points, on the structure relaxed from parallel spins. With the two compared states relaxed and with the full k-points, the best other state of short period lies 14.8 meV per Ti higher. An order that turns over less often, as with two layers up and two down, or unevenly, as with one spin in four, lies closer to parallel spins, at +13.7 meV per Ti with the full k-points, but isn't counted as the best other state. The list leaves out further states, from +23 up."]}}